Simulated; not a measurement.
{"material": "P-4m2 AlGaAs₂(112) [zincblende (110)] on Pmc2₁ AlGaN₂(100) [wurtzite (11-20)]", "family": "junctions of semiconductors and insulators", "design": {"substrate": "AlGaN2", "film": "AlGaAs2", "fit": 1}, "method": "One abrupt interface between two stoichiometric slabs in vacuum, at 0 K, with the film strained to the substrate. Indices are on the axes of each space group's standard setting. Each crystal was relaxed beforehand in r²SCAN+rVV10 in VASP. The learned potential PET-MAD ranked its faces and endings, and with D3 chose the arrangement, and but for magnetic metals and some other magnets set the film's thinning and inner displacements and each slab's far face, which DFT holds as they are. r²SCAN+rVV10 in our DFT code (PAW, 480 eV, dipole correction) relaxed up to 6 Å on each side of the interface, and the same atoms of each slab alone, for up to three pairs of endings. The values are those of the pair with the highest work of separation less the cost of its two cuts, which is the potential's less what the bare slabs gain in DFT. Band edges are those of the unstrained bulk crystals in HSE06, plus any spin–orbit shift from r²SCAN in VASP, lined up by the atoms' potentials in each slab's middle, and followed to the interface along any field there.", "check_against_measurements": {"summary": "The valence offsets were compared with published measurements on 103 pairs, whatever face was measured, and the conduction offsets on 40, many of them derived from measured gaps. They were 0.91 and 0.93 eV off (root mean square). Half of the valence offsets were within 0.38 eV, but 19 missed by over 1 eV, and the worst by 3.9 eV. Sorted afterwards, those with a face that is said to be made neutral by a partly filled plane, or with a warning of a field, did no better than predicting no change, and those with a gap of over 6 eV were about 1.2 eV off. The work and the dipole are unchecked. About a fifth of the library was added after this comparison: most of its magnets, ordered alloys and semimetals, every crystal of over 24 atoms, and those with Pr, Nd or a noble gas.", "properties": {"valence offset": {"bar": "missed, with a mean error in a change of 0.92 eV, against a bar of 0.35 and 1.76 for predicting no change", "least_change_taken_as_resolved": "0.95 eV"}, "conduction offset": {"bar": "missed, with a mean error in a change of 0.70 eV, against a bar of 0.35 and 1.42 for predicting no change", "least_change_taken_as_resolved": "0.95 eV"}}}, "warnings": ["Under this face, AlGaN₂'s ordered cell has planes with unlike shares of Ga and Al, where a random alloy's are alike. So its bare levels and the values belong to this ordering and ending, and needn't be the alloy's.", "AlGaN₂ is a small ordered cell, which stands for a crystal whose mixed atoms are usually disordered. Its gap and band edges may differ from a random one's by a few tenths of an eV.", "AlGaAs₂ is a small ordered cell, which stands for a crystal whose mixed atoms are usually disordered. Its gap and band edges may differ from a random one's by a few tenths of an eV.", "Nothing tests how far the two crystals would react in time, or whether this interface could be grown. Other faces, endings or oxygen contents can give very different values."], "substrate": {"formula": "AlGaN2", "space_group": "Pmc2_1", "lattice_lengths_A": [3.141, 5.435, 5.088], "face": "(100)", "cells_in_the_ending": 1, "outer_planes_before_relaxing": "Ga₂N₂, Al₂N₂ at 1.6 Å", "on_the_relaxed_bare_face": "each element's outermost atom lies at a depth of 0.0 Å for N, 0.2 Å for Ga and 1.5 Å for Al", "hse06_gap_eV": 4.39, "r2scan_rvv10_gap_without_spin_orbit_coupling_eV": 3.55, "spin_orbit_coupling_included": true, "bare_ionisation_energy_eV": 6.97, "bare_electron_affinity_eV": 2.58}, "film": {"formula": "AlGaAs2", "space_group": "P-4m2", "lattice_lengths_A": [3.996, 3.996, 5.672], "face": "(112)", "cells_in_the_ending": 1, "outer_planes_before_relaxing": "AlGaAs₂, AlGaAs₂ at 2.0 Å", "on_the_relaxed_bare_face": "each element's outermost atom lies at a depth of 0.0 Å for As, 0.7 Å for Al and 0.7 Å for Ga", "note": "The lattice lengths are the unstrained crystal's, and the bare levels the strained film's.", "hse06_gap_eV": 1.75, "r2scan_rvv10_gap_without_spin_orbit_coupling_eV": 1.46, "spin_orbit_coupling_included": true, "bare_ionisation_energy_eV": 5.31, "bare_electron_affinity_eV": 3.56}, "fit": "2 cells of AlGaAs₂(112) on 3 of AlGaN₂(100), with [1-10] along [010], in 83.0 Å² and 232 atoms; the film is strained by −3.8% and −4.7% in the plane and +2.7% along its normal", "values": {"valence_offset_eV": 1.77, "conduction_offset_eV": -0.87, "work_of_separation_J_per_m2": 1.34, "shortest_distance_across_A": 1.88, "interface_dipole_eV": 0.11, "alignment": "straddling (type I), with the lower conduction edge in AlGaAs₂ and the higher valence edge in AlGaAs₂"}, "standard_errors": {}, "definitions": {"valence_offset_eV": "The film's valence edge less the substrate's.", "conduction_offset_eV": "The film's conduction edge less the substrate's.", "work_of_separation_J_per_m2": "The energy to part the interface into two relaxed slabs, with the film still strained.", "shortest_distance_across_A": "The shortest distance between an atom of the substrate and one of the film.", "interface_dipole_eV": "How far joining raises the film's levels against the substrate's, from where a common vacuum level puts them."}, "search": ["the learned potential PET-MAD, with D3's dispersion, relaxed 32 placings of 2 pairs of endings, and has a work of separation of 1.30 J/m² for this one", "AlGaN₂ ends, before relaxing and in one cell of its face, in Ga₂N₂, Al₂N₂ at 1.6 Å", "AlGaAs₂ ends, before relaxing and in one cell of its face, in AlGaAs₂, AlGaAs₂ at 2.0 Å", "AlGaN₂'s indices are on its ordered cell's axes, and its (100) is the (11-20) face of its parent wurtzite", "AlGaAs₂'s indices are on its ordered cell's axes, and its (112) is the (110) face of its parent zincblende"], "other_endings": ["in the same DFT with AlGaN₂ ending in Al₂N₂, Ga₂N₂ at 1.6 Å, which ranks 0.11 J/m² behind: valence offset +1.96 eV, conduction offset −0.68 eV, dipole +0.58 eV and work of separation 1.22 J/m², with a bare ionisation energy of 6.69 eV for AlGaN₂ and Al–N nearest across (its joined cell's furthest atom, of Al, moved 0.69 Å)"], "bonding": "shortest distance across 1.88 Å (Al–N, the film's atom first); contacts within 1.17 times their covalent radii and 0.7 Å of both atoms' shortest: Al–N 2.4 per nm² at 1.88–1.92 Å, Ga–N 1.2 per nm² at 1.93 Å, As–N 2.4 per nm² at 1.97–1.99 Å, Ga–Ga 1.2 per nm² at 2.35 Å, As–Ga 3.6 per nm² at 2.39–2.46 Å, Al–Ga 1.2 per nm² at 2.44 Å", "structure": {"cell_A": [[0.0, 5.435, 0.0], [-15.263, 0.0, 0.0], [0.0, 0.0, 53.76]], "symbols": "Al Al N N Ga Ga N N Al Al N N Ga Ga N N Al Al N N Ga Ga N N Al Al N N Ga Ga N N Al Al N N Ga Ga N N Al Al N N Ga Ga N N Al Al N N Ga Ga N N Al Al N N Ga Ga N N Al Al N N Ga Ga N N Al Al N N Ga Ga N N Al Al N N Ga Ga N N Al Al N N Ga Ga N N Al Al N N Ga Ga N N Al Al N N Ga Ga N N Al Al N N Ga Ga N N Al Al N N Ga Ga N N Al Al N N Ga Ga N N Al Al N N Ga Ga N N As Ga Al As As Ga Al As As Ga Al As As Ga Al As As Ga Al As As Ga Al As As Ga Al As As Ga Al As As Ga Al As As Ga Al As As Ga Al As As Ga Al As As Ga Al As As Ga Al As As Ga Al As As Ga Al As As Ga Al As As Ga Al As As Ga Al As As Ga Al As As Ga Al As As Ga Al As", "substrate_atoms": 144, "positions_from_the_learned_potential_A": [[-7.73, 3.44, 7.14], [-5.18, 1.99, 7.14], [-9.49, 3.59, 6.92], [-6.94, 1.84, 6.92], [-5.08, 4.53, 8.44], [-7.62, 0.9, 8.44], [-7.04, 4.5, 8.49], [-9.58, 0.94, 8.49], [-7.63, 3.61, 10.08], [-5.09, 1.82, 10.08], [-9.53, 3.59, 10.06], [-6.98, 1.84, 10.06], [-5.08, 4.52, 11.63], [-7.63, 0.91, 11.63], [-7.04, 4.49, 11.64], [-9.59, 0.94, 11.64], [-7.63, 3.62, 13.2], [-5.09, 1.82, 13.2], [-9.52, 3.58, 13.2], [-6.98, 1.85, 13.2], [-5.09, 4.52, 14.77], [-7.63, 0.92, 14.77], [-7.05, 4.49, 14.77], [-9.6, 0.94, 14.77], [-7.63, 3.62, 16.34], [-5.09, 1.82, 16.34], [-9.52, 3.58, 16.34], [-6.98, 1.85, 16.34], [-5.09, 4.52, 17.91], [-7.63, 0.92, 17.91], [-7.05, 4.49, 17.91], [-9.6, 0.94, 17.91], [-7.63, 3.62, 19.47], [-5.09, 1.82, 19.45], [-9.52, 3.58, 19.48], [-6.99, 1.85, 19.48], [-5.08, 4.51, 21.06], [-7.63, 0.9, 21.02], [-7.05, 4.48, 21.05], [-9.6, 0.94, 21.03], [-7.67, 3.61, 22.59], [-5.13, 1.76, 22.55], [-9.56, 3.59, 22.59], [-7.03, 1.85, 22.6], [-5.17, 4.43, 24.2], [-7.55, 0.91, 24.19], [-7.23, 4.46, 24.21], [-9.62, 0.97, 24.18], [-2.64, 3.44, 7.14], [-0.09, 1.99, 7.14], [-4.4, 3.59, 6.92], [-1.85, 1.84, 6.92], [-15.25, 4.53, 8.44], [-2.53, 0.9, 8.44], [-1.95, 4.5, 8.49], [-4.49, 0.94, 8.49], [-2.54, 3.61, 10.08], [-15.26, 1.82, 10.08], [-4.44, 3.59, 10.06], [-1.89, 1.84, 10.06], [-15.26, 4.52, 11.63], [-2.54, 0.91, 11.63], [-1.96, 4.49, 11.64], [-4.5, 0.94, 11.64], [-2.54, 3.62, 13.2], [-0.0, 1.82, 13.2], [-4.43, 3.58, 13.2], [-1.89, 1.85, 13.2], [-0.0, 4.52, 14.77], [-2.55, 0.92, 14.77], [-1.96, 4.49, 14.77], [-4.51, 0.94, 14.77], [-2.54, 3.62, 16.34], [-0.0, 1.82, 16.34], [-4.43, 3.58, 16.34], [-1.89, 1.85, 16.34], [-0.0, 4.52, 17.91], [-2.55, 0.92, 17.91], [-1.96, 4.49, 17.91], [-4.51, 0.94, 17.91], [-2.55, 3.61, 19.49], [-0.01, 1.82, 19.48], [-4.44, 3.58, 19.48], [-1.89, 1.84, 19.52], [-0.02, 4.55, 21.01], [-2.57, 0.9, 21.08], [-1.96, 4.47, 21.12], [-4.51, 0.92, 20.98], [-2.58, 3.56, 22.68], [-15.26, 1.88, 22.63], [-4.45, 3.5, 22.6], [-1.87, 1.81, 22.73], [-15.26, 4.72, 24.0], [-2.76, 0.81, 24.19], [-1.85, 4.46, 24.27], [-4.58, 0.72, 23.9], [-12.81, 3.44, 7.14], [-10.27, 1.99, 7.14], [-14.57, 3.59, 6.92], [-12.03, 1.84, 6.92], [-10.17, 4.53, 8.44], [-12.71, 0.9, 8.44], [-12.12, 4.5, 8.49], [-14.67, 0.94, 8.49], [-12.72, 3.61, 10.08], [-10.17, 1.82, 10.08], [-14.61, 3.59, 10.06], [-12.07, 1.84, 10.06], [-10.17, 4.52, 11.63], [-12.72, 0.91, 11.63], [-12.13, 4.49, 11.64], [-14.68, 0.94, 11.64], [-12.72, 3.62, 13.2], [-10.18, 1.82, 13.2], [-14.61, 3.58, 13.2], [-12.06, 1.85, 13.2], [-10.18, 4.52, 14.77], [-12.72, 0.92, 14.77], [-12.14, 4.49, 14.77], [-14.68, 0.94, 14.77], [-12.72, 3.62, 16.34], [-10.18, 1.82, 16.34], [-14.61, 3.58, 16.34], [-12.06, 1.85, 16.34], [-10.18, 4.52, 17.91], [-12.72, 0.92, 17.91], [-12.14, 4.49, 17.91], [-14.68, 0.94, 17.91], [-12.72, 3.62, 19.47], [-10.18, 1.82, 19.46], [-14.61, 3.59, 19.5], [-12.07, 1.86, 19.49], [-10.19, 4.54, 21.0], [-12.73, 0.92, 21.03], [-12.14, 4.51, 21.05], [-14.68, 0.97, 21.1], [-12.67, 3.64, 22.6], [-10.16, 1.84, 22.55], [-14.56, 3.63, 22.64], [-12.05, 1.87, 22.62], [-10.12, 4.48, 24.2], [-12.54, 0.94, 24.2], [-12.09, 4.51, 24.19], [-14.52, 1.03, 24.23], [-10.54, 1.67, 46.84], [-8.65, 2.89, 46.09], [-4.81, 2.89, 46.12], [-6.74, 1.7, 46.83], [-4.83, 4.61, 44.46], [-10.55, 0.62, 44.6], [-6.72, 0.64, 44.62], [-8.63, 4.63, 44.45], [-6.74, 1.87, 42.47], [-4.82, 3.3, 42.42], [-8.64, 3.32, 42.41], [-10.53, 1.87, 42.47], [-8.65, 4.63, 40.38], [-6.73, 0.6, 40.39], [-10.55, 0.62, 40.39], [-4.81, 4.61, 40.4], [-10.55, 1.91, 38.33], [-8.63, 3.32, 38.34], [-4.82, 3.34, 38.33], [-6.72, 1.89, 38.34], [-4.82, 4.63, 36.27], [-10.53, 0.6, 36.28], [-6.72, 0.62, 36.27], [-8.62, 4.61, 36.28], [-6.72, 1.91, 34.22], [-4.8, 3.32, 34.23], [-8.62, 3.34, 34.22], [-10.52, 1.89, 34.23], [-8.62, 4.63, 32.16], [-6.7, 0.6, 32.17], [-10.53, 0.62, 32.16], [-4.79, 4.61, 32.17], [-10.59, 1.9, 30.04], [-8.66, 3.31, 30.11], [-4.83, 3.3, 30.18], [-6.74, 1.91, 30.18], [-4.84, 4.54, 28.17], [-10.44, 0.65, 27.93], [-6.74, 0.53, 28.24], [-8.64, 4.57, 28.0], [-6.83, 1.83, 26.27], [-12.52, 3.45, 25.75], [-8.09, 3.74, 25.75], [-10.35, 1.92, 25.68], [-2.91, 1.67, 46.84], [-1.02, 2.89, 46.09], [-12.44, 2.89, 46.12], [-14.37, 1.7, 46.83], [-12.46, 4.61, 44.46], [-2.92, 0.62, 44.6], [-14.35, 0.64, 44.62], [-1.0, 4.63, 44.45], [-14.37, 1.87, 42.47], [-12.46, 3.3, 42.42], [-1.0, 3.32, 42.41], [-2.9, 1.87, 42.47], [-1.02, 4.63, 40.38], [-14.36, 0.6, 40.39], [-2.92, 0.62, 40.39], [-12.45, 4.61, 40.4], [-2.92, 1.91, 38.33], [-1.0, 3.32, 38.34], [-12.45, 3.34, 38.33], [-14.35, 1.89, 38.34], [-12.45, 4.63, 36.27], [-2.9, 0.6, 36.28], [-14.36, 0.62, 36.27], [-0.98, 4.61, 36.28], [-14.35, 1.91, 34.22], [-12.43, 3.32, 34.23], [-0.99, 3.34, 34.22], [-2.89, 1.89, 34.23], [-0.99, 4.63, 32.16], [-14.33, 0.6, 32.17], [-2.89, 0.62, 32.16], [-12.42, 4.61, 32.17], [-2.87, 1.95, 30.2], [-0.92, 3.32, 30.11], [-12.44, 3.42, 30.03], [-14.28, 1.9, 30.06], [-12.44, 4.72, 27.85], [-2.91, 0.46, 28.35], [-14.38, 0.77, 27.92], [-0.91, 4.63, 28.02], [-14.69, 2.21, 25.8], [-4.81, 3.15, 26.13], [-1.6, 3.6, 25.93], [-2.91, 1.76, 26.38]], "relaxed_positions_A": [[-7.73, 3.44, 7.14], [-5.18, 1.99, 7.14], [-9.49, 3.59, 6.92], [-6.94, 1.84, 6.92], [-5.08, 4.53, 8.44], [-7.62, 0.9, 8.44], [-7.04, 4.5, 8.49], [-9.58, 0.94, 8.49], [-7.63, 3.61, 10.08], [-5.09, 1.82, 10.08], [-9.53, 3.59, 10.06], [-6.98, 1.84, 10.06], [-5.08, 4.52, 11.63], [-7.63, 0.91, 11.63], [-7.04, 4.49, 11.64], [-9.59, 0.94, 11.64], [-7.63, 3.62, 13.2], [-5.09, 1.82, 13.2], [-9.52, 3.58, 13.2], [-6.98, 1.85, 13.2], [-5.09, 4.52, 14.77], [-7.63, 0.92, 14.77], [-7.05, 4.49, 14.77], [-9.6, 0.94, 14.77], [-7.63, 3.62, 16.34], [-5.09, 1.82, 16.34], [-9.52, 3.58, 16.34], [-6.98, 1.85, 16.34], [-5.09, 4.52, 17.91], [-7.63, 0.92, 17.91], [-7.05, 4.49, 17.91], [-9.6, 0.94, 17.91], [-7.63, 3.62, 19.48], [-5.09, 1.82, 19.46], [-9.52, 3.59, 19.47], [-6.98, 1.85, 19.48], [-5.07, 4.51, 21.07], [-7.63, 0.91, 21.04], [-7.04, 4.5, 21.05], [-9.59, 0.95, 21.04], [-7.66, 3.63, 22.61], [-5.12, 1.77, 22.57], [-9.55, 3.61, 22.56], [-7.02, 1.86, 22.61], [-5.17, 4.46, 24.22], [-7.6, 0.94, 24.22], [-7.18, 4.5, 24.19], [-9.63, 1.03, 24.2], [-2.64, 3.44, 7.14], [-0.09, 1.99, 7.14], [-4.4, 3.59, 6.92], [-1.85, 1.84, 6.92], [-15.25, 4.53, 8.44], [-2.53, 0.9, 8.44], [-1.95, 4.5, 8.49], [-4.49, 0.94, 8.49], [-2.54, 3.61, 10.08], [-15.26, 1.82, 10.08], [-4.44, 3.59, 10.06], [-1.89, 1.84, 10.06], [-15.26, 4.52, 11.63], [-2.54, 0.91, 11.63], [-1.96, 4.49, 11.64], [-4.5, 0.94, 11.64], [-2.54, 3.62, 13.2], [-0.0, 1.82, 13.2], [-4.43, 3.58, 13.2], [-1.89, 1.85, 13.2], [-0.0, 4.52, 14.77], [-2.55, 0.92, 14.77], [-1.96, 4.49, 14.77], [-4.51, 0.94, 14.77], [-2.54, 3.62, 16.34], [-0.0, 1.82, 16.34], [-4.43, 3.58, 16.34], [-1.89, 1.85, 16.34], [-0.0, 4.52, 17.91], [-2.55, 0.92, 17.91], [-1.96, 4.49, 17.91], [-4.51, 0.94, 17.91], [-2.55, 3.61, 19.51], [-0.01, 1.81, 19.5], [-4.43, 3.58, 19.47], [-1.89, 1.84, 19.52], [-0.02, 4.53, 21.04], [-2.57, 0.9, 21.11], [-1.96, 4.47, 21.12], [-4.5, 0.93, 20.98], [-2.57, 3.56, 22.71], [-15.24, 1.85, 22.66], [-4.43, 3.51, 22.59], [-1.85, 1.8, 22.74], [-15.21, 4.67, 24.06], [-2.73, 0.8, 24.22], [-1.81, 4.45, 24.3], [-4.54, 0.73, 23.9], [-12.81, 3.44, 7.14], [-10.27, 1.99, 7.14], [-14.57, 3.59, 6.92], [-12.03, 1.84, 6.92], [-10.17, 4.53, 8.44], [-12.71, 0.9, 8.44], [-12.12, 4.5, 8.49], [-14.67, 0.94, 8.49], [-12.72, 3.61, 10.08], [-10.17, 1.82, 10.08], [-14.61, 3.59, 10.06], [-12.07, 1.84, 10.06], [-10.17, 4.52, 11.63], [-12.72, 0.91, 11.63], [-12.13, 4.49, 11.64], [-14.68, 0.94, 11.64], [-12.72, 3.62, 13.2], [-10.18, 1.82, 13.2], [-14.61, 3.58, 13.2], [-12.06, 1.85, 13.2], [-10.18, 4.52, 14.77], [-12.72, 0.92, 14.77], [-12.14, 4.49, 14.77], [-14.68, 0.94, 14.77], [-12.72, 3.62, 16.34], [-10.18, 1.82, 16.34], [-14.61, 3.58, 16.34], [-12.06, 1.85, 16.34], [-10.18, 4.52, 17.91], [-12.72, 0.92, 17.91], [-12.14, 4.49, 17.91], [-14.68, 0.94, 17.91], [-12.72, 3.61, 19.47], [-10.17, 1.82, 19.47], [-14.61, 3.59, 19.5], [-12.07, 1.84, 19.48], [-10.18, 4.54, 21.02], [-12.72, 0.89, 21.04], [-12.14, 4.48, 21.04], [-14.68, 0.95, 21.1], [-12.66, 3.57, 22.6], [-10.16, 1.85, 22.58], [-14.56, 3.61, 22.64], [-12.05, 1.8, 22.6], [-10.06, 4.45, 24.27], [-12.51, 0.8, 24.19], [-12.06, 4.38, 24.16], [-14.48, 1.0, 24.27], [-10.56, 1.69, 46.9], [-8.67, 2.91, 46.16], [-4.84, 2.9, 46.18], [-6.76, 1.72, 46.89], [-4.86, 4.63, 44.52], [-10.58, 0.64, 44.66], [-6.75, 0.65, 44.68], [-8.65, 4.65, 44.51], [-6.77, 1.89, 42.54], [-4.85, 3.31, 42.48], [-8.66, 3.34, 42.47], [-10.56, 1.89, 42.53], [-8.68, 4.65, 40.45], [-6.75, 0.62, 40.46], [-10.58, 0.64, 40.45], [-4.84, 4.63, 40.46], [-10.58, 1.93, 38.39], [-8.65, 3.34, 38.4], [-4.85, 3.36, 38.39], [-6.74, 1.91, 38.4], [-4.85, 4.65, 36.34], [-10.56, 0.62, 36.35], [-6.75, 0.64, 36.34], [-8.64, 4.63, 36.35], [-6.75, 1.93, 34.28], [-4.82, 3.34, 34.29], [-8.65, 3.36, 34.28], [-10.54, 1.91, 34.29], [-8.65, 4.65, 32.22], [-6.73, 0.62, 32.23], [-10.55, 0.64, 32.23], [-4.81, 4.63, 32.23], [-10.59, 1.92, 30.1], [-8.67, 3.34, 30.17], [-4.86, 3.35, 30.21], [-6.75, 1.92, 30.24], [-4.88, 4.57, 28.17], [-10.47, 0.6, 28.02], [-6.8, 0.57, 28.26], [-8.65, 4.54, 28.06], [-6.92, 1.9, 26.3], [-12.34, 3.47, 25.83], [-8.18, 3.83, 25.7], [-10.75, 1.58, 25.72], [-2.93, 1.69, 46.9], [-1.04, 2.91, 46.16], [-12.47, 2.9, 46.18], [-14.39, 1.72, 46.89], [-12.49, 4.63, 44.52], [-2.95, 0.64, 44.66], [-14.38, 0.65, 44.68], [-1.02, 4.65, 44.51], [-14.4, 1.89, 42.54], [-12.48, 3.31, 42.48], [-1.03, 3.34, 42.47], [-2.93, 1.89, 42.53], [-1.05, 4.65, 40.45], [-14.39, 0.62, 40.46], [-2.95, 0.64, 40.45], [-12.47, 4.63, 40.46], [-2.95, 1.93, 38.39], [-1.02, 3.34, 38.4], [-12.48, 3.36, 38.39], [-14.37, 1.91, 38.4], [-12.48, 4.65, 36.34], [-2.92, 0.62, 36.35], [-14.38, 0.64, 36.34], [-1.01, 4.63, 36.35], [-14.38, 1.93, 34.28], [-12.46, 3.34, 34.29], [-1.02, 3.36, 34.28], [-2.91, 1.91, 34.29], [-1.02, 4.65, 32.22], [-14.36, 0.62, 32.23], [-2.92, 0.64, 32.23], [-12.44, 4.63, 32.23], [-2.91, 1.97, 30.24], [-0.96, 3.34, 30.16], [-12.46, 3.42, 30.09], [-14.32, 1.92, 30.13], [-12.49, 4.72, 27.94], [-2.94, 0.48, 28.37], [-14.41, 0.78, 27.98], [-0.94, 4.64, 28.07], [-14.6, 2.24, 25.83], [-4.85, 3.13, 26.13], [-1.57, 3.6, 25.96], [-2.91, 1.78, 26.4]], "largest_force_eV_per_A": 0.072}, "run_times": ["structure search with the learned potential PET-MAD and D3 (232 atoms): 510 s on 16 vCPUs (AMD EPYC).", "r²SCAN+rVV10 potentials and edges of a bulk crystal in our DFT code, 2 runs (4 to 8 atoms): 5 to 7 s each on 16 vCPUs (AMD EPYC, Intel Xeon).", "HSE06 band edges of a bulk crystal in our DFT code, 2 runs (4 to 8 atoms): 7 to 9 s each on 16 vCPUs (AMD EPYC).", "r²SCAN+rVV10 relaxation of a slab in our DFT code, 5 runs (88 to 232 atoms): 112 to 2,193 s each on 16 vCPUs (AMD EPYC, Intel Xeon).", "r²SCAN+rVV10 single point of a slab in our DFT code, 5 runs (88 to 232 atoms): 60 to 405 s each on 16 vCPUs (AMD EPYC, Intel Xeon)."]}